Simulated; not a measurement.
{"series": "Adsorption of the fluorocarbons on a free sheet of graphene", "what_changes": "the carbon frame", "about": "These values are gathered from the members' own records, and the series may have further members that aren't given here. A pair of members is compared in the methods that have both. The methods disagree on it if two put it in opposite orders, each by more than any stated margin, and it's otherwise too close to tell if one is within that margin. Signs are counted likewise. A percentage is null where the mean size is within the margin. Agreement between methods doesn't show that they're right.", "quantities": [{"quantity": "adsorption energy, in eV", "methods_and_checks": ["Plane-wave PAW DFT, with one adsorbate in a periodic slab's cell. A learned potential proposed the poses, r²SCAN+rVV10 relaxed the best, and the other functionals took its lowest structure, which they relaxed again on metals and left as it was elsewhere, so another form may be lower in them. Each value is for the lowest structure found in which the adsorbate stays whole, counted from the clean slab and the free adsorbate, and is negative for binding. A member that reacted in every start, or in effect in its lowest structure, is missing. Reactions weren't searched for and no barrier was calculated, so a member with no remark on a lower product may be only metastable too. Members can also differ in their cell, as each one's coverage shows, and unlike surfaces in their slab's thickness and in how fully they're ended."], "members": [{"member": "CF4", "note": "0.8 per nm²; no bond to the surface; its class is unchecked against measurements", "r²SCAN+rVV10": -0.22, "rev-vdW-DF2": -0.17, "RPBE-D3": -0.12}, {"member": "C4F6", "note": "0.8 per nm²; no bond to the surface; its class is unchecked against measurements", "r²SCAN+rVV10": -0.49, "rev-vdW-DF2": -0.4, "RPBE-D3": -0.29}, {"member": "C4F8", "note": "0.8 per nm²; no bond to the surface; its class is unchecked against measurements", "r²SCAN+rVV10": -0.35, "rev-vdW-DF2": -0.28, "RPBE-D3": -0.21}], "agreement": {"margin": 0.05, "all methods": {"on_each_member's_sign": {"agree": 3, "disagree": 0}, "on_each_pair's_order": {"agree": 3, "disagree": 0}}, "rev-vdW-DF2 against r²SCAN+rVV10": {"on_each_member's_sign": {"agree": 3, "disagree": 0}, "on_each_pair's_order": {"agree": 3, "disagree": 0}, "mean_difference": 0.07, "mean_absolute_difference_as_percent_of_the_mean_size": 19.8, "mean_absolute_difference_in_changes_between_members_as_percent_of_their_mean_size": 14.8}, "RPBE-D3 against r²SCAN+rVV10": {"on_each_member's_sign": {"agree": 3, "disagree": 0}, "on_each_pair's_order": {"agree": 3, "disagree": 0}, "mean_difference": 0.147, "mean_absolute_difference_as_percent_of_the_mean_size": 41.5, "mean_absolute_difference_in_changes_between_members_as_percent_of_their_mean_size": 37.0}}}]}